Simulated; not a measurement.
{"formula": "RbAg2F7", "space_group": "C2/c", "property": "orbital make-up of the electronic states", "method": {"name": "r²SCAN, with Löwdin's projections of the states", "program": "our DFT code", "known_error": "In our tests on 61 crystals, our DFT code and VASP agreed within 0.05 eV on a centre and 1 point on a share nine times in ten, but another choice of orbitals often changes a share by 10 to 60% of itself, and typically moves a centre by 0.1 eV, or by 0.3 for an early metal's d and 0.7 for a metal's p."}, "notes": ["Our DFT code projects the states on free atoms' orbitals, made orthogonal by Löwdin's method, and our own script averages over energy, so counts and shares are approximate.", "A shell's centre is the mean energy of the middle 80% of its filled states, over all its element's atoms, and its marks are the means around their 10% and 90% points. Its count includes its share of the bonds, so a formally empty shell has one too.", "What a shell has below the lowest energy that is counted, as in the 2s bands of N, O and F, is left out, so its count can be short.", "Energies are from the valence-band top, and states are counted down to −12 eV, or −17 for Rb 4p. A shell may have gaps between its marks, so its centre is a mean and needn't be a level. Weight in a distant band can pull a mark far out, and the centre too.", "The shares of the highest filled and the lowest empty state are means over any states that are degenerate with them. Those within 0.3 eV can differ, since a flatter band nearby can outweigh that state.", "The rest of the states lies in shells that aren't named, such as most elements' outer s, or in no orbital, as between the atoms. Most metals' empty p shells aren't projected on, so their neighbours' counts and shares take in part of that weight.", "These states are calculated without spin–orbit coupling, which would split Rb 4p.", "The remaining notes are on the crystal's structure and ground state.", "In our tests on oxides and fluorides of Cu or Ag that is beyond divalent, the gap in r²SCAN was typically 45 to 65% narrower than HSE06's, which may itself be too wide."], "structure": {"cell": {"a": 10.968, "b": 10.401, "c": 6.689, "beta": 120.04}, "sites": [["Rb", "4e", 0, 0.1893, 0.25], ["Ag", "8f", 0.1873, 0.3983, 0.8609], ["F", "4e", 0, 0.6856, 0.25], ["F", "8f", 0.1314, 0.0306, 0.0374], ["F", "8f", 0.1304, 0.4505, 0.4559], ["F", "8f", 0.245, 0.2433, 0.7737]], "relaxed_in": "r²SCAN", "starting_structure": "a guess, made by putting other elements into another crystal's structure, and relaxing or resizing it with learned potentials"}, "values": {"filled_shells": {"Rb 4p": {"electrons_per_atom": 6.0, "centre_eV": -6.94, "lower_mark_eV": -7.0, "upper_mark_eV": -6.6}, "Ag 4d": {"electrons_per_atom": 8.9, "centre_eV": -3.19, "lower_mark_eV": -5.5, "upper_mark_eV": -0.5}, "F 2p": {"electrons_per_atom": 5.6, "centre_eV": -2.3, "lower_mark_eV": -5.0, "upper_mark_eV": -0.6}}, "shares_within_0.3_eV_of_the_valence_band_top_percent": {"F 2p": 58, "Ag 4d": 39, "the rest": 3}, "shares_within_0.3_eV_of_the_conduction_band_bottom_percent": {"F 2p": 53, "Ag 4d": 44, "the rest": 4}, "shares_of_the_highest_filled_state_percent": {"F 2p": 57, "Ag 4d": 40, "the rest": 2}, "shares_of_the_lowest_empty_state_percent": {"F 2p": 51, "Ag 4d": 45, "the rest": 4}}, "ground_state": {"method": "r²SCAN", "program": "our DFT code", "energy_above_hull_meV_per_atom": 0, "magnetic_order": "none"}, "notes_on_the_results": {"notes": ["The highest energy at which Rb 4p holds most of the states is −6.87 eV, and the next band begins 0.45 eV above that."]}, "run_times": {"this_property": ["Our DFT code, r²SCAN single point with density of states (20 atoms, 80 k-points, 640-point k-mesh for the density of states): 41 s on 16 vCPUs (Intel Xeon)."]}}